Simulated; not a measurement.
{"formula": "MnSbO2At", "space_group": "P2_1/m", "property": "Bader charges", "method": {"name": "r²SCAN+rVV10, with Bader's analysis of the density", "program": "our DFT code", "known_error": "In our tests on over 100 crystals, our DFT code's and VASP's mean charges of an element differed by 0.01 e in the median, and by about 0.3 e at most, in perchlorates, where our DFT code's match a calculation with all the electrons."}, "notes": ["A Bader charge is not an oxidation state: in a salt it's usually smaller, and in an alloy it also counts how the atoms share the space.", "Our own script averages the atoms' charges, and gives any maximum of the density on a bond between two like atoms of a non-metal or metalloid to those atoms.", "The values leave out spin–orbit coupling.", "The remaining notes are on the crystal's structure and ground state.", "Nearly all the compounds of At from which the hull is built are copies of like elements' compounds, so a missing competing phase is likelier than usual.", "Spin–orbit coupling, left out unless a result names it, is strong in At. In our r²SCAN tests it raised four astatides' formation energies by 0.2 eV per At atom, lowered KAtF₄'s by as much, and narrowed the astatides' gaps by up to 0.9 eV.", "Without a U, the gap in r²SCAN+rVV10 of a compound with moments on an open d shell can be several times too narrow.", "With spin–orbit coupling a gap in r²SCAN+rVV10 is usually too narrow, so it needn't be nearer the real one than the gap without.", "r²SCAN+rVV10 can choose the wrong magnetic order, or give one to a crystal that really has none."], "caution": "The crystal's structure or ground state is in some doubt; see the notes after the results.", "structure": {"cell": {"a": 7.191, "b": 4.099, "c": 7.353, "beta": 92.3}, "sites": [["Mn", "2e", 0.132, 0.25, 0.0885], ["Sb", "2e", 0.6183, 0.25, 0.1595], ["O", "2e", 0.4021, 0.25, 0.9558], ["O", "2e", 0.8502, 0.25, 0.0096], ["At", "2e", 0.236, 0.25, 0.4513]], "relaxed_in": "r²SCAN+rVV10", "starting_structure": "a guess, made by putting other elements into another crystal's structure, with its cell estimated from like compounds, by learned potentials and a fit to DFT's volumes"}, "values": {"mean_charges_e": {"Mn": 1.37, "Sb": 1.84, "O": -1.34, "At": -0.53}, "mean_basin_volumes_Å3": {"Mn": 12.7, "Sb": 19.9, "O": 14.2, "At": 47.3}}, "ground_state": {"method": "r²SCAN+rVV10", "program": "our DFT code", "energy_above_hull_meV_per_atom": 97, "magnetic_order": "antiferromagnetic"}, "notes_on_the_results": {"notes": ["The remaining notes are on the crystal's structure and ground state.", "In its magnetic order, a distortion strains the crystal by up to 0.4% and shifts atoms by up to 0.03 Å, which is averaged out in the structure that is given.", "The ground state's band edges weren't searched for again with spin–orbit coupling, so its gap with that may be too wide."]}, "run_times": {"this_property": ["Our DFT code, r²SCAN+rVV10 single point with Bader charges (20 atoms, 120 k-points, spin-polarised): 89 s on 16 vCPUs (Intel Xeon)."]}}